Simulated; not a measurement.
{"formula": "Fr5HCl4", "space_group": "Immm", "property": "effective masses", "method": {"name": "r²SCAN+rVV10 without spin–orbit coupling or phonons, as the bare bands' conductivity masses, averaged over each edge's carriers at 300 K", "program": "The DFT code and BoltzTraP2 26.3.1", "known_error": "In our tests against HSE06 with spin–orbit coupling, r²SCAN's mean masses were 8% off for the electrons of 12 semiconductors and 13% off for the holes of nine, which were mostly too light."}, "notes": ["A carrier's mass is the harmonic mean over directions.", "The distance to the next band is the least at one k-point, among the states within 0.1 eV of the edge.", "Spin–orbit coupling on its heavy atoms can change the masses markedly.", "Values are capped at 50 mₑ. A heavier mass is only rough, and the interpolation's noise can make it far too light.", "Coordinates of k are in the reciprocal axes of the conventional cell.", "The remaining notes are on the crystal's structure and ground state.", "Nearly all the compounds of Fr from which the hull is built are copies of like elements' compounds, so a missing competing phase is likelier than usual.", "The gap in r²SCAN+rVV10 is typically 20 to 30% too narrow, by our tests."], "values": {"electron_mass_mₑ": 0.68, "electron_masses_by_direction_mₑ": {"along b": 0.45, "along a": 0.55, "along c": 2.7}, "electron_density_of_states_mass_mₑ": 0.83, "effective_density_of_conduction_states_at_300_K_per_cm3": 1.9e+19, "conduction_bottom_at": "Γ", "distance_to_the_next_conduction_band_eV": 0.38, "hole_mass_mₑ": 2.6, "hole_masses_by_direction_mₑ": {"along b": 1.0, "along a": 5.9, "along c": "over 50"}, "hole_density_of_states_mass_mₑ": 4.1, "effective_density_of_valence_states_at_300_K_per_cm3": 2.1e+20, "valence_top_at": "zone-boundary point k = (0.5, 0.5, 0)", "distance_to_the_next_valence_band_eV": 2.19}, "structure": {"cell": {"a": 4.888, "b": 6.991, "c": 24.72}, "sites": [["Fr", "2a", 0, 0, 0], ["Fr", "4i", 0, 0, 0.2033], ["Fr", "4i", 0, 0, 0.4104], ["H", "2d", 0.5, 0, 0.5], ["Cl", "4j", 0.5, 0, 0.1007], ["Cl", "4j", 0.5, 0, 0.3065]], "relaxed_in": "r²SCAN+rVV10", "starting_structure": "a guess, made by putting other elements into another crystal's structure, with its cell estimated from like compounds, by learned potentials and a fit to DFT's volumes"}, "ground_state": {"method": "r²SCAN+rVV10", "program": "dft", "energy_above_hull_meV_per_atom": 45, "magnetic_order": "none"}, "notes_on_the_results": {"notes": ["Holes, whose edge lies at the zone-boundary point k = (0.5, 0.5, 0): 1.04 mₑ along b, 5.89 along a and 50000 along c, with a harmonic mean of 2.64. Their density-of-states mass, with all bands and valleys, is 4.07 mₑ. At the edge's own wavevector, the next band lies 2.31 eV lower. Among the states within 0.1 eV of the edge, that vertical distance falls to about 2.19 eV."]}, "run_times": {"this_property": ["r²SCAN+rVV10 single point with band energies, 5 runs (10 atoms, 25 k-points): from 17 s (bands at 32 k-points) to 56 s (bands at 320 k-points) on 16 vCPUs (Intel Xeon), summing to 3.0 min.", "r²SCAN+rVV10 single point with band energies (10 atoms, 25 k-points, bands at 1 k-point): 35 s on 4 vCPUs (Intel Xeon).", "BoltzTraP2, band interpolation and Boltzmann transport (10 atoms, 3 bands, 294 irreducible k-points): 3 s on 4 vCPUs (Intel Xeon).", "Together these used 51 vCPU-minutes."]}}